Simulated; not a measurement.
{"series": "Wet etching of MoO₂(OH)–OMoO₂OH by H₃O⁺ (hydrolysis)", "what_changes": "the number of explicit waters", "about": "These values are gathered from the members' own records, and the series may have further members that aren't given here. A pair of members is compared in the methods that have both. The methods disagree on it if two put it in opposite orders, each by more than any stated margin, and it's otherwise too close to tell if one is within that margin. Signs are counted likewise. A percentage is null where the mean size is within the margin. Agreement between methods doesn't show that they're right.", "quantities": [{"quantity": "the free-energy barrier at 25 °C, in kJ/mol, as the largest rise from the separate reactants, their complex or an intermediate", "methods_and_checks": ["Each cluster is a free molecule, whose name gives the bond that breaks after a dash, or as atoms 1 and 2 of its SMILES, and one step's rate isn't a film's etch rate. The functionals' values are def2-TZVPD single points by PySCF 2.15.1, in SMD water unless another continuum is named, on B3LYP-D4's structures, which a learned potential proposed, and with B3LYP-D4's vibrations. Any CCSD(T) is Psi4 1.11's DLPNO, with MP2's correction to the basis limit and ωB97M-V's solvation. The separate reactants are the cluster alone, and the etchant with its waters, each at 1 mol/L but for water, which is pure. Every method's barrier is along the path whose top is the lowest found by ωB97M-V, though it may start from a minimum beside that path, and every method's highest free energy is on that same path, which needn't be the lowest by the other methods. These calculations missed their check against measurements. ωB97M-V's barriers are 13 kJ/mol (17%) off on average for molecules in water, and order 49 of 53 clearly different pairs rightly, but its differences are about as far off as the measured ones are large. Against films' etch rates it's 27 kJ/mol (30%) off for Si, Ge and their compounds, and 44 (54%) too low for metals' oxides. It orders only 24 of 35 clear pairs of films rightly, and wrongly makes nitride faster than silica in dilute HF, and Ge slower than Si in H₂O₂.", "A metal starts with at most four neighbours here, fewer than it has in many solids, and so may react far more easily than its film. Its levels include its uptake of water, which is taken to be fast, so they aren't like for like with a nonmetal's. It can take up only the case's own few waters, which it shares with any second metal, so it may still have too few.", {"for": ["no further water molecules", "1 further water molecule"], "about": "The continuum alone hydrates a small ion too weakly, so with few waters the separate reactants lie too high, by tens of kJ/mol where there are none, and the levels above them are too low. The barrier can still be much higher, with so little water to carry a proton or hydrate the group that leaves."}, "Water's own path also runs in such a bath, so a barrier above water's doesn't mean that this etchant slows the step."], "members": [{"member": "no further water molecules", "note": "Hydrolysis. Its record lists a doubt.", "ωB97M-V": 43.8, "PBE0-D3(BJ)": 50.1, "r²SCAN-D4": 48.7, "LC-ωPBE-D3(BJ)": 43.0, "ωB97M-V in C-PCM": 79.5}, {"member": "1 further water molecule", "note": "Hydrolysis. Its record lists a doubt.", "ωB97M-V": 54.1, "PBE0-D3(BJ)": 56.1, "r²SCAN-D4": 52.8, "LC-ωPBE-D3(BJ)": 53.5, "ωB97M-V in C-PCM": 72.1}, {"member": "2 further water molecules", "note": "Hydrolysis.", "ωB97M-V": 47.5, "PBE0-D3(BJ)": 63.6, "r²SCAN-D4": 44.5, "LC-ωPBE-D3(BJ)": 49.7, "ωB97M-V in C-PCM": 33.1}, {"member": "3 further water molecules", "note": "Hydrolysis.", "ωB97M-V": 48.1, "PBE0-D3(BJ)": 66.7, "r²SCAN-D4": 54.8, "LC-ωPBE-D3(BJ)": 54.7, "ωB97M-V in C-PCM": 34.8}, {"member": "4 further water molecules", "note": "Hydrolysis.", "ωB97M-V": 42.8, "PBE0-D3(BJ)": 65.5, "r²SCAN-D4": 48.4, "LC-ωPBE-D3(BJ)": 48.2, "ωB97M-V in C-PCM": 31.3}, {"member": "6 further water molecules", "note": "Hydrolysis.", "ωB97M-V": 38.2, "PBE0-D3(BJ)": 54.2, "r²SCAN-D4": 34.5, "LC-ωPBE-D3(BJ)": 38.6, "ωB97M-V in C-PCM": 47.1}], "agreement": {"margin": 4.0, "all methods": {"on_each_member's_sign": {"agree": 6, "disagree": 0}, "on_each_pair's_order": {"agree": 0, "disagree": 11, "too_close_to_tell": 4}}, "PBE0-D3(BJ) against ωB97M-V": {"on_each_member's_sign": {"agree": 6, "disagree": 0}, "on_each_pair's_order": {"agree": 5, "disagree": 4, "too_close_to_tell": 6}, "mean_difference": 13.6, "mean_absolute_difference_as_percent_of_the_mean_size": 29.8, "mean_absolute_difference_in_changes_between_members_as_percent_of_their_mean_size": 141.8}, "r²SCAN-D4 against ωB97M-V": {"on_each_member's_sign": {"agree": 6, "disagree": 0}, "on_each_pair's_order": {"agree": 10, "disagree": 0, "too_close_to_tell": 5}, "mean_difference": 1.53, "mean_absolute_difference_as_percent_of_the_mean_size": 9.2, "mean_absolute_difference_in_changes_between_members_as_percent_of_their_mean_size": 84.8}, "LC-ωPBE-D3(BJ) against ωB97M-V": {"on_each_member's_sign": {"agree": 6, "disagree": 0}, "on_each_pair's_order": {"agree": 9, "disagree": 0, "too_close_to_tell": 6}, "mean_difference": 2.2, "mean_absolute_difference_as_percent_of_the_mean_size": 5.8, "mean_absolute_difference_in_changes_between_members_as_percent_of_their_mean_size": 57.3}, "ωB97M-V in C-PCM against ωB97M-V": {"on_each_member's_sign": {"agree": 6, "disagree": 0}, "on_each_pair's_order": {"agree": 5, "disagree": 5, "too_close_to_tell": 5}, "mean_difference": 3.9, "mean_absolute_difference_as_percent_of_the_mean_size": 37.1, "mean_absolute_difference_in_changes_between_members_as_percent_of_their_mean_size": 368.1}}}, {"quantity": "the path's highest free energy above the separate reactants at 25 °C, in kJ/mol", "methods_and_checks": ["Each cluster is a free molecule, whose name gives the bond that breaks after a dash, or as atoms 1 and 2 of its SMILES, and one step's rate isn't a film's etch rate. The functionals' values are def2-TZVPD single points by PySCF 2.15.1, in SMD water unless another continuum is named, on B3LYP-D4's structures, which a learned potential proposed, and with B3LYP-D4's vibrations. Any CCSD(T) is Psi4 1.11's DLPNO, with MP2's correction to the basis limit and ωB97M-V's solvation. The separate reactants are the cluster alone, and the etchant with its waters, each at 1 mol/L but for water, which is pure. Every method's barrier is along the path whose top is the lowest found by ωB97M-V, though it may start from a minimum beside that path, and every method's highest free energy is on that same path, which needn't be the lowest by the other methods. These calculations missed their check against measurements. ωB97M-V's barriers are 13 kJ/mol (17%) off on average for molecules in water, and order 49 of 53 clearly different pairs rightly, but its differences are about as far off as the measured ones are large. Against films' etch rates it's 27 kJ/mol (30%) off for Si, Ge and their compounds, and 44 (54%) too low for metals' oxides. It orders only 24 of 35 clear pairs of films rightly, and wrongly makes nitride faster than silica in dilute HF, and Ge slower than Si in H₂O₂.", "A metal starts with at most four neighbours here, fewer than it has in many solids, and so may react far more easily than its film. Its levels include its uptake of water, which is taken to be fast, so they aren't like for like with a nonmetal's. It can take up only the case's own few waters, which it shares with any second metal, so it may still have too few.", {"for": ["no further water molecules", "1 further water molecule"], "about": "The continuum alone hydrates a small ion too weakly, so with few waters the separate reactants lie too high, by tens of kJ/mol where there are none, and the levels above them are too low. The barrier can still be much higher, with so little water to carry a proton or hydrate the group that leaves."}, "Water's own path also runs in such a bath, so a barrier above water's doesn't mean that this etchant slows the step."], "members": [{"member": "no further water molecules", "ωB97M-V": 43.8, "PBE0-D3(BJ)": 42.5, "r²SCAN-D4": 47.0, "LC-ωPBE-D3(BJ)": 40.3, "ωB97M-V in C-PCM": 79.5}, {"member": "1 further water molecule", "ωB97M-V": 54.1, "PBE0-D3(BJ)": 56.1, "r²SCAN-D4": 52.8, "LC-ωPBE-D3(BJ)": 53.5, "ωB97M-V in C-PCM": 72.1}, {"member": "2 further water molecules", "ωB97M-V": 47.5, "PBE0-D3(BJ)": 63.6, "r²SCAN-D4": 44.5, "LC-ωPBE-D3(BJ)": 49.7, "ωB97M-V in C-PCM": 33.1}, {"member": "3 further water molecules", "ωB97M-V": 48.1, "PBE0-D3(BJ)": 66.7, "r²SCAN-D4": 54.8, "LC-ωPBE-D3(BJ)": 54.7, "ωB97M-V in C-PCM": 34.8}, {"member": "4 further water molecules", "ωB97M-V": 42.8, "PBE0-D3(BJ)": 65.5, "r²SCAN-D4": 48.4, "LC-ωPBE-D3(BJ)": 48.2, "ωB97M-V in C-PCM": 23.9}, {"member": "6 further water molecules", "ωB97M-V": 32.9, "PBE0-D3(BJ)": 54.2, "r²SCAN-D4": 29.5, "LC-ωPBE-D3(BJ)": 38.6, "ωB97M-V in C-PCM": 11.4}], "agreement": {"margin": 4.0, "all methods": {"on_each_member's_sign": {"agree": 6, "disagree": 0}, "on_each_pair's_order": {"agree": 3, "disagree": 8, "too_close_to_tell": 4}}, "PBE0-D3(BJ) against ωB97M-V": {"on_each_member's_sign": {"agree": 6, "disagree": 0}, "on_each_pair's_order": {"agree": 5, "disagree": 4, "too_close_to_tell": 6}, "mean_difference": 13.2, "mean_absolute_difference_as_percent_of_the_mean_size": 30.5, "mean_absolute_difference_in_changes_between_members_as_percent_of_their_mean_size": 143.6}, "r²SCAN-D4 against ωB97M-V": {"on_each_member's_sign": {"agree": 6, "disagree": 0}, "on_each_pair's_order": {"agree": 10, "disagree": 0, "too_close_to_tell": 5}, "mean_difference": 1.3, "mean_absolute_difference_as_percent_of_the_mean_size": 8.6, "mean_absolute_difference_in_changes_between_members_as_percent_of_their_mean_size": 64.3}, "LC-ωPBE-D3(BJ) against ωB97M-V": {"on_each_member's_sign": {"agree": 6, "disagree": 0}, "on_each_pair's_order": {"agree": 8, "disagree": 0, "too_close_to_tell": 7}, "mean_difference": 2.63, "mean_absolute_difference_as_percent_of_the_mean_size": 8.9, "mean_absolute_difference_in_changes_between_members_as_percent_of_their_mean_size": 57.8}, "ωB97M-V in C-PCM against ωB97M-V": {"on_each_member's_sign": {"agree": 6, "disagree": 0}, "on_each_pair's_order": {"agree": 10, "disagree": 2, "too_close_to_tell": 3}, "mean_difference": -2.4, "mean_absolute_difference_as_percent_of_the_mean_size": 45.2, "mean_absolute_difference_in_changes_between_members_as_percent_of_their_mean_size": 316.7}}}]}